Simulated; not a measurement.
{"title": "As (adatom) + Si (top layer) → As (top layer) + Si (adatom), on Si(001)-2×1, strained by −1.5% in its plane", "sort": "incorporation of an adatom", "process": "epitaxy on Si from the vapour, or its doping, pretreatment or contamination", "equation": "As (adatom) + Si (top layer) → As (top layer) + Si (adatom)", "surface": "Si(001)-2×1, strained by −1.5% in its plane: rows of dimers, eight to a cell. It is clean.", "series": [{"series": "incorporation of an adatom, as the strain changes (dopant: As; crystal: Si; face: (001)-2×1; cover: none)", "what_changes": "the strain", "here": "strained by −1.5% in its plane"}, {"series": "incorporation of an adatom, as the dopant changes (crystal: Si; face: (001)-2×1; cover: none; strain: strained by −1.5% in its plane)", "what_changes": "the dopant", "here": "As"}], "method": {"slab": "The slab has 7 atomic layers, and was built, before its strain, at the bulk's r²SCAN+rVV10 lattice constants. Its lowest two layers are held, as is the underside's ending of H. The top's reconstruction and cover were chosen, and weren't tested against others. For this record DFT relaxed all but the 64 held atoms of the slab's 145 (Si₁₁₂AsH₃₂), in a periodic cell of 15.14 by 15.14 Å at 90° (2.29 nm²) that is 22.5 Å high.", "dft": "Plane-wave PAW DFT in our DFT code, with a cutoff of 510 eV (around which the plane waves fade out), the single k-point (0.25, 0.25), Gaussian smearing of 0.02 eV and a dipole correction. Structures were converged on r²SCAN+rVV10's own forces, to 0.03 eV/Å unless a doubt says otherwise, by our optimiser, in which a learned potential only chooses the next point. Each energy is then a single point with a search for lower electronic states, magnetic ones included. The values in HSE06-D3(BJ), rev-vdW-DF2 and RPBE are such single points on r²SCAN+rVV10's structures, and not those methods' own minima or saddles. RPBE has no dispersion term, so can put a state that dispersion binds, as it does a large adsorbed molecule, far too high. The values on a finer k-mesh are single points on the same structures. VASP 6.6.1 repeated r²SCAN+rVV10's single points, with its own PAW datasets and a cutoff of 600 eV.", "search": "Where a state's sites or forms were searched, that was done with the potential PET-MAD (PET-MAD-S 1.6, learned from r²SCAN without spin), with D3(BJ) added. DFT relaxed the lowest few, and its lowest is given, passing over any that were seen to have split or swapped atoms. A lower form may exist.", "warnings": "The optimiser's points go through the program's interface for dynamics, which can warn of a trajectory's energy whenever the search jumps to an unrelated structure. A real change of electronic state at a given structure shows against its single point, and is then listed as a doubt."}, "known_errors": ["This sort of energy hasn't been checked against measurements.", "On our structures, mostly of non-metals, VASP's single points repeated 133 of r²SCAN+rVV10's barriers to 0.008 eV on average (1% of their mean size), and 159 reaction energies to 0.012 eV (1%). A finer k-mesh moved such values by under 0.01 eV on average (under 1%), and by 0.17 eV at most.", "Energies are electronic ones, extrapolated to no smearing, with no zero-point, thermal or entropy terms and no spin–orbit coupling. They hold for this slab and coverage, and the slab's size wasn't varied for this case."], "values": [{"quantity": "incorporation energy", "definition": "The change in energy as an adatom of As and one Si atom of the top layer swap roles, which is negative where that is favoured. Each adatom is in the lowest place that was found near the site. No path between the two was calculated.", "eV": {"r²SCAN+rVV10": -0.44, "HSE06-D3(BJ)": -0.41, "rev-vdW-DF2": -0.39, "RPBE": -0.36, "r²SCAN+rVV10 on a finer k-mesh": -0.44, "r²SCAN+rVV10 in VASP": -0.43}, "agreement": "The slab's 3 methods with dispersion agree on the sign, and span 0.05 eV, or 11% of r²SCAN+rVV10's value. RPBE, without dispersion, has the same sign as r²SCAN+rVV10."}], "notes": ["HSE06-D3(BJ)'s values are less sure, since the program warned of the state “As as an adatom” and the state “As in the top layer, and the Si atom that it displaced as an adatom nearby” (dispersion reference change)."], "states": {"about": "All of these are r²SCAN+rVV10's, unless a key names another method. An atom's number is its place in the cell, and a bonded neighbour is any atom within about 1.3 times the sum of the covalent radii, which at a saddle can be a mere contact. Bader's charges are left out where their basins were doubtful, and on a slab with covalent bonds between like atoms, where their signs can mislead. Löwdin's are on another scale, and are too positive by the electrons that their orbitals miss, as their mean shows. Atoms' moments are Hirshfeld's. A slab's gap and edges are those of the whole thin slab at its k-points, surface states and underside included, so they aren't the material's own. Those points omit Γ, so they can overstate even the slab's gap, and serve only to compare states. The dipole is the whole cell's, and is positive where its positive end is on top.", "each": [{"state": "As as an adatom", "formula": "Si₁₁₂AsH₃₂", "forms_relaxed_by_dft": 2, "bonded_neighbours_Å": {"As145": "Si12 2.38, Si24 2.39, Si8 2.40", "Si11": "Si27 2.33, Si23 2.33, Si12 2.34"}, "loewdin_charges_e": {"As145": -0.02, "Si11": 0.05, "mean of all atoms": 0.04}, "moments_muB": {"cell": 1.0, "Si11": 0.55}, "gap_eV": {"r²SCAN+rVV10": 0.65, "HSE06-D3(BJ)": 1.0}, "band_edges_from_the_vacuum_eV": {"r²SCAN+rVV10": {"highest_filled": -5.25, "lowest_empty": -4.6}, "HSE06-D3(BJ)": {"highest_filled": -5.4, "lowest_empty": -4.4}}, "dipole_e_Å": -0.26, "positions_Å": "Si8 10.32 3.90 14.95; Si11 8.11 7.55 14.98; Si12 10.45 7.45 14.97; Si23 7.58 5.55 13.91; Si24 11.34 5.68 13.60; Si27 7.65 9.55 13.89; As145 11.63 5.63 15.97"}, {"state": "As in the top layer, and the Si atom that it displaced as an adatom nearby", "formula": "Si₁₁₂AsH₃₂", "forms_relaxed_by_dft": 8, "bonded_neighbours_Å": {"Si145": "Si12 2.34, Si8 2.36, Si24 2.41", "As11": "Si23 2.39, Si27 2.40, Si12 2.43"}, "loewdin_charges_e": {"Si145": -0.01, "As11": -0.11, "mean of all atoms": 0.04}, "moments_muB": {"cell": 1.0, "Si7": 0.57}, "gap_eV": {"r²SCAN+rVV10": 0.77, "HSE06-D3(BJ)": 1.15}, "band_edges_from_the_vacuum_eV": {"r²SCAN+rVV10": {"highest_filled": -5.34, "lowest_empty": -4.57}, "HSE06-D3(BJ)": {"highest_filled": -5.51, "lowest_empty": -4.36}}, "dipole_e_Å": -0.26, "positions_Å": "Si8 10.61 3.92 15.12; As11 8.03 7.58 15.31; Si12 10.45 7.41 15.11; Si23 7.63 5.76 13.83; Si24 11.32 5.68 13.64; Si27 7.69 9.48 13.88; Si145 11.84 5.74 15.99"}]}, "run_times": ["relaxations with the learned potential PET-MAD and D3(BJ), 2 runs (145 atoms): 186 to 343 s each on 8 vCPUs (Intel Xeon).", "r²SCAN+rVV10 relaxation in our DFT code, with the learned potential PET-MAD choosing the steps, 10 runs (145 atoms): 163 to 412 s each on 16 vCPUs (AMD EPYC).", "r²SCAN+rVV10 single point in our DFT code, with a search for lower electronic states, 10 runs (145 atoms): 104 to 194 s each on 16 vCPUs (AMD EPYC, Intel Xeon).", "rev-vdW-DF2 single point in our DFT code, with a search for lower electronic states, 2 runs (145 atoms): 111 to 117 s each on 16 vCPUs (AMD EPYC).", "RPBE single point in our DFT code, with a search for lower electronic states, 2 runs (145 atoms): 90 to 100 s each on 16 vCPUs (AMD EPYC).", "HSE06-D3(BJ) single point in our DFT code, with a search for lower electronic states, 2 runs (145 atoms): 18 to 19 s each on one H200.", "r²SCAN+rVV10 single point in our DFT code, with a search for lower electronic states, 2 runs (145 atoms): 281 to 419 s each on 32 vCPUs (AMD EPYC, Intel Xeon)."]}